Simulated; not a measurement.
{"material": "amorphous Si₁₅As₁₄Te₇₁", "family": "chalcogenide glasses", "design": {"Ge": 0, "As": 14, "Sb": 0, "Si": 15, "Ga": 0, "chalcogens": {"Te": 100}}, "nominal_atomic_percent": {"Si": 15, "As": 14, "Te": 71.0}, "method": "One small cell of this glass, which a learned potential quenched from the melt. r²SCAN-D3 in the DFT code relaxed the atoms without spin, in a cell whose volume the potential had set, and HSE06 was run on the result. A gap lies between a cell's highest filled and lowest empty levels at Γ. The gap without tail states leaves about four orbitals per hundred atoms out of each band. The formation energy is from the elements' crystals, with no correction. The quench is many orders of magnitude faster than any real melt's, and the glass has no hydrogen or pores, so a deposited film may be denser or lighter. This composition may crystallise or unmix when it is really melted. In tests r²SCAN-D3 lowered the potential's resting cells by 20 to 75 meV/atom, so the potential's structures are approximate.", "check_against_measurements": "None of these values has been checked against measurements.", "atoms_in_the_cell": {"As": 12, "Si": 12, "Te": 58}, "shows_crystalline_order": false, "formation_energy_ev_per_atom": 0.074, "r2scan_gap_ev": 0.377, "r2scan_gap_without_tail_states_ev": 1.116, "hse06_gap_ev": 0.533, "hse06_gap_without_tail_states_ev": 1.48, "relaxation": {"converged": true, "steps": 35, "energy_change_ev": -3.753, "largest_force_left_ev_per_angstrom": 0.03}, "structure_from_the_learned_potential": {"cubic_cell_side_angstrom": 14.205, "positions_angstrom": {"As": [[8.814, 9.801, 1.911], [8.943, 8.718, 12.636], [0.937, 0.289, 2.683], [13.482, 0.03, 4.547], [11.964, 4.798, 0.446], [7.001, 13.288, 6.653], [10.943, 9.677, 4.672], [3.848, 2.23, 9.072], [2.401, 4.159, 8.468], [4.71, 2.285, 6.177], [2.631, 10.001, 14.029], [6.87, 1.282, 5.335]], "Si": [[9.597, 7.927, 0.625], [14.138, 2.288, 1.817], [5.808, 4.295, 6.918], [4.396, 1.867, 11.381], [9.657, 4.195, 0.633], [13.045, 7.134, 6.413], [10.177, 4.195, 11.051], [10.575, 11.385, 1.619], [3.693, 3.024, 0.551], [3.115, 8.825, 3.416], [4.921, 9.38, 0.189], [8.298, 10.659, 13.924]], "Te": [[14.0, 2.298, 5.74], [1.331, 3.919, 0.471], [8.978, 2.833, 12.812], [11.254, 2.734, 9.29], [5.874, 7.874, 12.611], [10.164, 13.268, 3.255], [6.65, 0.695, 11.178], [1.061, 6.128, 5.79], [9.6, 13.472, 9.686], [12.89, 10.442, 1.502], [5.786, 0.146, 3.175], [2.262, 7.325, 11.258], [1.768, 7.509, 14.056], [0.684, 12.798, 6.278], [10.85, 8.936, 9.28], [13.298, 9.56, 5.837], [8.214, 11.086, 9.736], [3.151, 13.299, 5.074], [12.102, 12.725, 8.682], [8.009, 6.035, 1.171], [13.731, 2.061, 10.423], [2.129, 10.844, 9.089], [12.431, 1.478, 0.154], [4.534, 13.041, 7.582], [5.338, 8.179, 2.391], [5.71, 12.338, 10.444], [4.96, 4.184, 2.444], [4.512, 5.695, 8.628], [11.398, 9.55, 11.956], [13.804, 13.243, 0.727], [11.957, 7.391, 1.322], [4.798, 3.972, 12.686], [6.684, 11.477, 4.75], [2.395, 10.958, 2.274], [11.86, 5.704, 12.151], [9.25, 2.694, 2.627], [3.776, 0.485, 0.566], [3.297, 9.263, 5.915], [1.082, 4.476, 10.726], [1.969, 0.419, 9.09], [12.786, 6.929, 8.943], [10.449, 12.056, 5.717], [1.323, 7.053, 3.114], [3.122, 3.193, 4.238], [13.367, 12.977, 11.166], [9.925, 12.559, 13.662], [5.998, 11.664, 14.174], [8.416, 5.481, 9.751], [4.153, 9.461, 10.663], [12.944, 3.684, 3.588], [6.422, 5.753, 5.036], [7.444, 1.221, 1.165], [11.033, 5.973, 5.413], [2.529, 0.389, 12.209], [7.996, 3.421, 7.956], [9.44, 8.125, 6.182], [0.291, 10.428, 11.146], [6.045, 9.309, 6.342]]}}, "structure_relaxed_by_dft": {"cubic_cell_side_angstrom": 14.205, "positions_angstrom": {"As": [[8.706, 9.826, 2.141], [8.943, 8.723, 12.723], [0.981, 0.275, 2.709], [13.232, 14.172, 4.274], [12.069, 5.169, 0.31], [6.752, 13.163, 6.286], [11.377, 9.629, 4.573], [4.427, 1.842, 9.294], [2.824, 3.55, 8.414], [4.939, 2.372, 6.271], [2.57, 9.838, 14.076], [7.072, 1.36, 5.502]], "Si": [[9.662, 8.124, 0.761], [14.025, 2.13, 1.733], [5.976, 4.372, 7.161], [4.593, 1.667, 11.626], [9.827, 4.432, 0.507], [13.09, 7.222, 6.579], [10.298, 4.514, 10.863], [10.266, 11.618, 2.0], [3.469, 2.918, 0.526], [3.142, 8.66, 3.571], [4.861, 9.286, 0.194], [8.25, 10.591, 14.104]], "Te": [[13.643, 2.267, 5.484], [1.057, 3.349, 14.113], [9.29, 3.035, 12.672], [11.035, 3.19, 8.823], [5.76, 7.76, 12.632], [9.53, 13.322, 3.763], [6.82, 0.492, 11.878], [1.035, 5.984, 6.015], [9.607, 13.926, 9.503], [12.608, 11.015, 2.668], [5.939, 0.953, 3.14], [1.985, 7.522, 11.202], [1.974, 7.258, 13.96], [0.459, 13.278, 6.328], [10.675, 8.588, 9.273], [13.481, 9.659, 6.123], [8.387, 11.497, 10.339], [2.938, 12.881, 5.004], [11.876, 12.828, 8.518], [8.147, 6.134, 1.261], [13.507, 2.175, 9.498], [1.903, 10.33, 8.777], [12.059, 0.851, 0.791], [4.377, 12.819, 7.441], [5.318, 8.168, 2.418], [5.845, 12.632, 10.267], [4.514, 4.411, 2.26], [4.235, 5.778, 8.332], [11.057, 9.986, 11.646], [0.049, 13.216, 0.55], [12.052, 7.576, 1.295], [4.65, 3.916, 12.72], [5.993, 12.12, 4.01], [2.212, 10.678, 2.321], [12.224, 5.732, 11.94], [10.11, 2.772, 2.437], [3.828, 0.459, 0.755], [3.733, 8.882, 6.011], [1.029, 4.266, 10.185], [2.285, 0.281, 9.27], [13.027, 7.077, 9.119], [9.847, 11.431, 5.817], [1.267, 6.928, 3.424], [3.263, 3.394, 4.468], [13.539, 13.132, 10.775], [9.973, 12.446, 13.826], [5.939, 11.573, 14.099], [8.576, 5.988, 9.711], [4.177, 9.175, 10.644], [13.061, 3.92, 3.275], [7.13, 5.352, 5.117], [8.074, 0.96, 1.381], [11.197, 6.009, 5.481], [2.772, 0.053, 12.263], [7.304, 3.443, 9.118], [8.746, 7.519, 5.584], [0.18, 10.519, 10.897], [6.334, 9.791, 5.847]]}}, "run_times": ["a learned potential's quench at 0.5 K/ps in LAMMPS, 4 melts to a run, 4 runs (400 atoms): 4,627 to 6,967 s each on 4 vCPUs (AMD EPYC).", "a learned potential's quench of 6 small cells in LAMMPS (82 atoms): 184 s on 4 vCPUs (AMD EPYC).", "r²SCAN-D3 relaxation, 6 runs (77 to 82 atoms): 227 to 1,144 s each on 16 vCPUs (Intel Xeon).", "r²SCAN-D3 single point, 6 runs (77 to 82 atoms): 11 to 27 s each on 16 vCPUs (AMD EPYC, Intel Xeon).", "HSE06 single point, 6 runs (77 to 82 atoms): 33 to 98 s each on 16 vCPUs (Intel Xeon)."]}